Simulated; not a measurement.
{"formula": "HfNbTe4", "space_group": "C2/m", "property": "plasma frequency and Fermi velocity", "method": {"name": "r²SCAN+rVV10", "program": "The DFT code and BoltzTraP2 26.3.1", "known_error": "In our tests on 28 metals, its plasma frequencies missed the measured ones by 13% in the median and were mostly too high, most of all in the magnets Fe and FeSn, at 1.7 and 2.6 times the measured."}, "notes": ["BoltzTraP2 interpolated the bands from 352 irreducible k-points. The sums over the Fermi surface are at 300 K, without spin–orbit coupling. The plasma frequency is Drude's, unscreened. All electrons are taken to have one mean free path λ, which isn't calculated. Correlations that make electrons heavier are left out.", "These are the figures of the magnetic order that is given, and can change much with that order."], "caution": "The crystal's structure or ground state is in some doubt; see the notes after the results.", "values": {"plasma_frequency_eV": 3.13, "rms_fermi_velocity_1e5_m_per_s": 4.59, "resistivity_times_mean_free_path_1e-16_ohm_m2": 24.6, "lowest_plasma_frequency_eV": 1.45, "highest_plasma_frequency_eV": 3.78, "resistivity_times_mean_free_path_along_best_axis_1e-16_ohm_m2": 17.4, "resistivity_times_mean_free_path_along_worst_axis_1e-16_ohm_m2": 85.0, "spin_polarisation_of_current_percent": 2}, "structure": {"cell": {"a": 15.139, "b": 3.817, "c": 6.637, "beta": 115.93}, "sites": [["Hf", "2a", 0, 0, 0], ["Nb", "2d", 0, 0.5, 0.5], ["Te", "4i", 0.1306, 0, 0.7934], ["Te", "4i", 0.3681, 0, 0.6977]], "relaxed_in": "r²SCAN+rVV10", "starting_structure": "a guess, made by putting other elements into a structure that a learned potential had relaxed, and scaling its cell"}, "ground_state": {"method": "r²SCAN+rVV10", "program": "dft", "energy_above_hull_meV_per_atom": 50, "magnetic_order": "ferromagnetic", "kind_of_order_is_decided_in_this_method": false}, "notes_on_the_results": {"notes": ["The plasma frequency is 3.78 eV at 3° from c, 3.59 along b and 1.45 at 3° from the normal to the bc plane, with a root mean square of 3.13.", "The resistivity times λ is 17.4 × 10⁻¹⁶ Ω m² at 2° from c, 19.0 along b and 85.0 at 2° from the normal to the bc plane, with a harmonic mean of 24.6.", "The mean plasma frequency is 2.24 eV for the majority spin and 2.18 eV for the minority spin, which add in squares. In these sums the two spins have 0.32 and 0.19 states per eV and atom, with root-mean-square velocities of 4.13 and 5.30 × 10⁵ m/s. With one relaxation time, the current's spin polarisation is 2%, in favour of the majority spin.", "The remaining notes are on the crystal's structure and ground state.", "The magnetic order is undecided, since the lowest states are too close to rank with confidence. DFT often gives a metal weak moments that the real one lacks, so this one's may not be real."]}, "run_times": {"this_property": ["r²SCAN+rVV10 single point with band energies, 3 runs (6 atoms, 512 k-points, spin-polarised): from 17 s (bands at 352 k-points) to 22 s (bands at 320 k-points) on 16 vCPUs (AMD EPYC), summing to 57 s.", "BoltzTraP2, band interpolation and Boltzmann transport, 2 runs (6 atoms): 4 s (9 bands, 121 irreducible k-points) and 5 s (10 bands, 352 irreducible k-points) on 4 vCPUs (AMD EPYC).", "Together these used 16 vCPU-minutes."]}}